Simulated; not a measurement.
{"material": "Cc Ga₂Se₃(010) on Ia-3 Ho₂O₃(110)", "family": "junctions of semiconductors and insulators", "design": {"substrate": "Ho2O3", "film": "Ga2Se3", "fit": 1}, "method": "One abrupt interface between two stoichiometric slabs in vacuum, at 0 K, with the film strained to the substrate. Indices are on the axes of each space group's standard setting. Each crystal was relaxed beforehand in r²SCAN+rVV10 in VASP. The learned potential PET-MAD ranked its faces and endings, and with D3 chose the arrangement, and but for magnetic metals and some other magnets set the film's thinning and inner displacements and each slab's far face, which DFT holds as they are. r²SCAN+rVV10 in our DFT code (PAW, 480 eV, dipole correction) relaxed up to 6 Å on each side of the interface, and the same atoms of each slab alone, for up to three pairs of endings. The values are those of the pair with the highest work of separation less the cost of its two cuts, which is the potential's less what the bare slabs gain in DFT. Band edges are those of the unstrained bulk crystals in HSE06, plus any spin–orbit shift from r²SCAN in VASP, lined up by the atoms' potentials in each slab's middle, and followed to the interface along any field there.", "check_against_measurements": {"summary": "The valence offsets were compared with published measurements on 103 pairs, whatever face was measured, and the conduction offsets on 40, many of them derived from measured gaps. They were 0.91 and 0.93 eV off (root mean square). Half of the valence offsets were within 0.38 eV, but 19 missed by over 1 eV, and the worst by 3.9 eV. Sorted afterwards, those with a face that is said to be made neutral by a partly filled plane, or with a warning of a field, did no better than predicting no change, and those with a gap of over 6 eV were about 1.2 eV off. The work and the dipole are unchecked. About a fifth of the library was added after this comparison: most of its magnets, ordered alloys and semimetals, every crystal of over 24 atoms, and those with Pr, Nd or a noble gas.", "properties": {"valence offset": {"bar": "missed, with a mean error in a change of 0.92 eV, against a bar of 0.35 and 1.76 for predicting no change", "least_change_taken_as_resolved": "0.95 eV"}, "conduction offset": {"bar": "missed, with a mean error in a change of 0.70 eV, against a bar of 0.35 and 1.42 for predicting no change", "least_change_taken_as_resolved": "0.95 eV"}}}, "known_limit": "Where our DFT code holds a lanthanide's 4f shell in the core, it uses pslibrary's PAW files with an added f projector. That projector was set by agreement with VASP, so a repeat in VASP isn't wholly independent. Our DFT code often warns that a k-mesh, which is shifted off Γ, lacks the crystal's symmetry. For 107 bulk crystals with that warning, the HSE06 gaps were within 0.1 eV of VASP's. Its effect on the slabs is untested.", "warnings": ["The 4f electrons of Ho are held in the core, as for a trivalent atom, by pslibrary's PAW files with an added f projector that was set by agreement with VASP.", "Only those faces of Ho₂O₃ that have small cells were tried, so it may have one of lower energy.", "Nothing tests how far the two crystals would react in time, or whether this interface could be grown. Other faces, endings or oxygen contents can give very different values."], "substrate": {"formula": "Ho2O3", "space_group": "Ia-3", "lattice_lengths_A": [10.5, 10.5, 10.5], "face": "(110)", "cells_in_the_ending": 1, "outer_planes_before_relaxing": "Ho₃O₃, HoO₃ at 0.4 Å, HoO₃ at 1.9 Å, Ho₃O₂ at 2.2 Å", "on_the_relaxed_bare_face": "each element's outermost atom lies at a depth of 0.0 Å for O and 0.1 Å for Ho", "hse06_gap_eV": 5.54, "r2scan_rvv10_gap_without_spin_orbit_coupling_eV": 4.48, "spin_orbit_coupling_included": true, "bare_ionisation_energy_eV": 5.9, "bare_electron_affinity_eV": 0.37}, "film": {"formula": "Ga2Se3", "space_group": "Cc", "lattice_lengths_A": [6.68, 11.665, 6.658], "face": "(010)", "cells_in_the_ending": 1, "outer_planes_before_relaxing": "GaSe₂, Ga₂Se₂ at 2.0 Å", "on_the_relaxed_bare_face": "each element's outermost atom lies at a depth of 0.0 Å for Se and 0.6 Å for Ga", "note": "The lattice lengths are the unstrained crystal's, and the bare levels the strained film's.", "hse06_gap_eV": 2.06, "r2scan_rvv10_gap_without_spin_orbit_coupling_eV": 1.6, "spin_orbit_coupling_included": true, "bare_ionisation_energy_eV": 5.71, "bare_electron_affinity_eV": 3.66}, "fit": "4 cells of Ga₂Se₃(010) on 2 of Ho₂O₃(110), with [10-1] along [001], in 155.9 Å² and 360 atoms; the film is strained by −3.1% and −4.5% in the plane and +2.6% along its normal", "values": {"valence_offset_eV": 2.65, "conduction_offset_eV": -0.83, "work_of_separation_J_per_m2": 1.46, "shortest_distance_across_A": 1.86, "interface_dipole_eV": 2.46, "alignment": "straddling (type I), with the lower conduction edge in Ga₂Se₃ and the higher valence edge in Ga₂Se₃"}, "standard_errors": {}, "definitions": {"valence_offset_eV": "The film's valence edge less the substrate's.", "conduction_offset_eV": "The film's conduction edge less the substrate's.", "work_of_separation_J_per_m2": "The energy to part the interface into two relaxed slabs, with the film still strained.", "shortest_distance_across_A": "The shortest distance between an atom of the substrate and one of the film.", "interface_dipole_eV": "How far joining raises the film's levels against the substrate's, from where a common vacuum level puts them."}, "search": ["the learned potential PET-MAD, with D3's dispersion, relaxed 64 placings of 2 pairs of endings, and has a work of separation of 1.48 J/m² for this one", "Ho₂O₃ ends, before relaxing and in one cell of its face, in Ho₃O₃, HoO₃ at 0.4 Å, HoO₃ at 1.9 Å, Ho₃O₂ at 2.2 Å", "Ga₂Se₃ ends, before relaxing and in one cell of its face, in GaSe₂, Ga₂Se₂ at 2.0 Å", "the potential has no spin, and was given Y in place of Ho"], "other_endings": ["in the same DFT with Ho₂O₃ ending in HoO₃, Ho₃O₂ at 0.4 Å, O at 0.6 Å, Ho₃O₃ at 2.1 Å, which ranks 0.19 J/m² behind: valence offset +2.02 eV, conduction offset −1.46 eV, dipole +1.63 eV and work of separation 1.27 J/m², with a bare ionisation energy of 6.11 eV for Ho₂O₃ and Ga–O nearest across (its joined cell's furthest atom, of Ga, moved 1.11 Å)"], "bonding": "shortest distance across 1.86 Å (Ga–O, the film's atom first); contacts within 1.17 times their covalent radii and 0.7 Å of both atoms' shortest: Ga–O 3.8 per nm² at 1.86–1.99 Å, Se–Ho 5.1 per nm² at 2.81–3.09 Å", "structure": {"cell_A": [[6.062, 8.573, 0.0], [-12.124, 8.573, 0.0], [0.0, 0.0, 56.0]], "symbols": "O Ho O O Ho Ho O O Ho O Ho O O O Ho Ho O O O Ho O Ho O O Ho Ho O O Ho O Ho O O O Ho Ho O O O Ho O Ho O O Ho Ho O O Ho O Ho O O O Ho Ho O O O Ho O Ho O O Ho Ho O O Ho O Ho O O O Ho Ho O O O Ho O Ho O O Ho Ho O O Ho O Ho O O O Ho Ho O O O Ho O Ho O O Ho Ho O O Ho O Ho O O O Ho Ho O O O Ho O Ho O O Ho Ho O O Ho O Ho O O O Ho Ho O O O Ho O Ho O O Ho Ho O O Ho O Ho O O O Ho Ho O O O Ho O Ho O O Ho Ho O O Ho O Ho O O O Ho Ho O O O Ho O Ho O O Ho Ho O O Ho O Ho O O O Ho Ho O O O Ho Se Se Ga Se Ga Ga Se Ga Se Se Se Se Ga Se Ga Ga Se Ga Se Se Se Se Ga Se Ga Ga Se Ga Se Se Se Se Ga Se Ga Ga Se Ga Se Se Se Se Ga Se Ga Ga Se Ga Se Se Se Se Ga Se Ga Ga Se Ga Se Se Se Se Ga Se Ga Ga Se Ga Se Se Se Se Ga Se Ga Ga Se Ga Se Se Se Se Ga Se Ga Ga Se Ga Se Se Se Se Ga Se Ga Ga Se Ga Se Se Se Se Ga Se Ga Ga Se Ga Se Se Se Se Ga Se Ga Ga Se Ga Se Se Se Se Ga Se Ga Ga Se Ga Se Se Se Se Ga Se Ga Ga Se Ga Se Se Se Se Ga Se Ga Ga Se Ga Se Se Se Se Ga Se Ga Ga Se Ga Se Se", "substrate_atoms": 200, "positions_from_the_learned_potential_A": [[0.84, 4.23, 7.31], [-7.83, 8.79, 7.49], [-8.31, 10.91, 7.37], [-5.51, 14.46, 7.52], [1.52, 2.2, 7.67], [4.58, 6.48, 7.71], [2.43, 6.91, 7.56], [-3.71, 10.49, 7.88], [-1.25, 4.13, 7.86], [-9.87, 8.59, 7.92], [1.71, 5.3, 9.03], [5.21, 7.76, 9.28], [-6.92, 9.36, 9.33], [-8.12, 13.76, 9.31], [-7.76, 11.54, 9.42], [-1.7, 7.21, 9.36], [-5.58, 11.93, 9.58], [2.05, 3.07, 9.6], [-0.47, 5.35, 9.57], [-4.71, 9.81, 9.68], [-0.73, 8.48, 10.99], [4.34, 6.56, 11.11], [2.03, 6.37, 11.07], [-0.46, 2.29, 11.26], [-1.5, 4.3, 11.33], [-7.58, 8.57, 11.35], [-5.59, 14.86, 11.4], [-8.1, 10.78, 11.56], [-10.4, 10.59, 11.56], [-5.33, 8.64, 11.66], [-1.32, 7.36, 12.97], [-5.59, 11.78, 13.05], [-8.1, 14.11, 13.06], [-0.47, 5.21, 13.14], [1.71, 5.64, 13.21], [-4.35, 9.92, 13.21], [2.04, 3.44, 13.29], [0.85, 7.78, 13.37], [-11.28, 9.37, 13.38], [-7.77, 11.93, 13.45], [3.88, 8.57, 14.75], [-4.74, 13.0, 14.83], [-2.31, 6.67, 14.84], [-8.37, 10.4, 14.98], [4.55, 6.43, 15.07], [1.52, 2.14, 15.07], [-0.72, 2.46, 15.16], [2.31, 6.19, 15.3], [1.71, 8.43, 15.31], [-6.91, 12.87, 15.39], [-4.35, 9.51, 16.68], [2.18, 3.49, 16.76], [-0.85, 5.08, 16.77], [-11.13, 9.42, 16.85], [-1.71, 7.22, 16.93], [-7.77, 11.51, 16.93], [0.47, 7.65, 17.0], [5.07, 7.32, 17.08], [-6.53, 9.65, 17.09], [1.32, 5.5, 17.17], [-6.78, 12.78, 18.46], [1.32, 2.28, 18.54], [-4.02, 10.67, 18.55], [2.56, 6.57, 18.69], [-7.58, 8.57, 18.78], [-1.52, 4.29, 18.78], [-8.62, 10.58, 18.87], [-2.04, 6.47, 19.01], [-7.38, 14.86, 19.02], [0.72, 4.37, 19.1], [-7.43, 11.66, 20.43], [0.47, 7.52, 20.55], [-11.09, 9.84, 20.55], [-6.54, 9.49, 20.58], [-4.37, 9.9, 20.64], [1.72, 5.62, 20.66], [5.1, 7.74, 20.71], [-5.23, 12.06, 20.82], [-8.26, 13.68, 20.78], [-1.73, 7.64, 20.9], [0.97, 4.24, 22.26], [-7.75, 8.7, 22.33], [-8.38, 10.9, 22.33], [-5.32, 14.71, 22.5], [-10.58, 10.68, 22.57], [4.52, 6.46, 22.55], [2.3, 6.81, 22.66], [-3.79, 10.32, 22.8], [-1.31, 4.18, 22.79], [-9.95, 8.53, 22.95], [1.78, 5.21, 24.14], [5.21, 7.87, 24.19], [-6.78, 9.42, 24.15], [-8.17, 13.43, 23.81], [-7.69, 11.48, 24.43], [-1.64, 7.16, 24.4], [-5.45, 11.81, 24.46], [-10.0, 11.55, 24.8], [-0.38, 5.5, 24.42], [-4.76, 9.64, 24.61], [-2.19, 12.8, 7.31], [1.26, 8.79, 7.49], [0.78, 10.91, 7.37], [-2.48, 5.89, 7.52], [-1.51, 10.77, 7.67], [-4.52, 6.48, 7.71], [-6.67, 6.91, 7.56], [-0.67, 1.92, 7.88], [-4.28, 12.7, 7.86], [-0.77, 8.59, 7.92], [-7.39, 5.3, 9.03], [-3.88, 7.76, 9.28], [2.17, 9.36, 9.33], [-5.09, 5.18, 9.31], [1.34, 11.54, 9.42], [-4.73, 15.78, 9.36], [-2.55, 3.36, 9.58], [-0.98, 11.64, 9.6], [-3.5, 13.92, 9.57], [-1.68, 1.24, 9.68], [-9.83, 8.48, 10.99], [-4.75, 6.56, 11.11], [-7.06, 6.37, 11.07], [-3.49, 10.86, 11.26], [-4.53, 12.87, 11.33], [1.51, 8.57, 11.35], [-2.56, 6.29, 11.4], [1.0, 10.78, 11.56], [-1.31, 10.59, 11.56], [3.77, 8.64, 11.66], [-10.41, 7.36, 12.97], [-2.56, 3.21, 13.05], [-5.07, 5.54, 13.06], [-3.5, 13.78, 13.14], [-7.38, 5.64, 13.21], [-1.32, 1.35, 13.21], [-0.99, 12.01, 13.29], [-8.24, 7.78, 13.37], [-2.18, 9.37, 13.38], [-4.74, 3.35, 13.45], [-5.21, 8.57, 14.75], [-1.71, 4.43, 14.83], [-5.34, 15.24, 14.84], [0.72, 10.4, 14.98], [-4.55, 6.43, 15.07], [-1.52, 10.72, 15.07], [-3.75, 11.04, 15.16], [-6.78, 6.19, 15.3], [-7.38, 8.43, 15.31], [-3.88, 4.29, 15.39], [-1.32, 0.93, 16.68], [-0.85, 12.06, 16.76], [-3.88, 13.65, 16.77], [-2.04, 9.42, 16.85], [-4.74, 15.8, 16.93], [1.32, 11.51, 16.93], [-8.62, 7.65, 17.0], [-4.02, 7.32, 17.08], [2.56, 9.65, 17.09], [-7.77, 5.5, 17.17], [-3.75, 4.2, 18.46], [-1.71, 10.86, 18.54], [-0.99, 2.1, 18.55], [-6.53, 6.57, 18.69], [1.52, 8.57, 18.78], [-4.55, 12.86, 18.78], [0.47, 10.58, 18.87], [-5.07, 15.05, 19.01], [-4.35, 6.29, 19.02], [-2.31, 12.94, 19.1], [1.73, 11.64, 20.46], [-8.63, 7.49, 20.5], [-2.05, 9.82, 20.52], [2.56, 9.5, 20.64], [-1.3, 1.36, 20.65], [-7.42, 5.63, 20.66], [-4.05, 7.7, 20.76], [-2.14, 3.52, 20.8], [-5.23, 5.07, 20.85], [-4.74, 16.2, 20.89], [-2.3, 12.89, 22.26], [1.27, 8.7, 22.33], [0.69, 10.9, 22.34], [-2.37, 6.16, 22.5], [-1.55, 10.72, 22.6], [-4.6, 6.39, 22.51], [-6.84, 6.7, 22.63], [-0.66, 1.89, 22.78], [-4.44, 12.7, 22.75], [-0.89, 8.55, 22.93], [-1.46, 13.77, 24.21], [-3.9, 7.51, 24.62], [2.02, 9.35, 24.68], [-5.23, 5.15, 24.24], [1.19, 11.55, 24.46], [-4.87, 15.85, 24.39], [-2.81, 3.1, 23.86], [-1.03, 11.7, 24.47], [-3.73, 13.92, 24.77], [4.25, 9.8, 24.48], [2.29, 3.64, 48.69], [-0.44, 5.67, 48.53], [-1.59, 1.18, 48.08], [2.37, 6.77, 46.63], [4.76, 6.9, 46.52], [1.75, 2.7, 46.57], [-0.64, 2.46, 46.29], [1.78, 5.67, 44.54], [-9.56, 12.07, 44.51], [-0.63, 5.93, 44.48], [2.4, 7.0, 42.58], [-0.45, 2.43, 42.56], [-7.33, 15.31, 42.54], [2.39, 3.52, 40.64], [-7.34, 12.28, 40.56], [1.76, 5.85, 40.52], [-0.63, 5.67, 40.44], [1.76, 8.88, 38.54], [2.58, 6.72, 38.52], [-0.64, 2.71, 38.5], [2.4, 3.78, 36.59], [-0.45, 5.64, 36.58], [-1.27, 1.38, 36.56], [2.39, 6.74, 34.66], [4.79, 6.92, 34.57], [1.76, 2.63, 34.54], [-0.63, 2.45, 34.45], [1.76, 5.66, 32.55], [-9.54, 12.07, 32.53], [-0.64, 5.93, 32.52], [2.39, 6.99, 30.59], [-0.49, 2.42, 30.66], [-7.33, 15.31, 30.58], [2.43, 3.45, 28.62], [-7.26, 12.33, 28.7], [1.73, 5.74, 28.61], [-0.64, 5.69, 28.49], [1.55, 8.71, 26.39], [2.65, 6.66, 26.6], [-0.68, 2.7, 26.63], [-3.77, 14.36, 48.69], [-6.5, 16.39, 48.53], [-7.65, 11.9, 48.08], [-9.75, 8.91, 46.63], [-7.36, 9.04, 46.52], [-4.31, 13.42, 46.57], [-6.7, 13.18, 46.29], [-10.35, 7.81, 44.54], [-3.5, 14.21, 44.51], [5.43, 8.07, 44.48], [-9.73, 9.14, 42.58], [-6.51, 13.15, 42.56], [-7.33, 8.88, 42.54], [-3.67, 14.24, 40.64], [-7.34, 5.85, 40.56], [-10.37, 7.99, 40.52], [5.43, 7.81, 40.44], [-10.36, 11.02, 38.54], [-9.54, 8.86, 38.52], [-6.7, 13.43, 38.5], [-3.67, 14.5, 36.59], [-6.51, 16.36, 36.58], [-7.33, 12.09, 36.56], [-9.73, 8.88, 34.66], [-7.34, 9.06, 34.57], [-4.3, 13.35, 34.54], [-6.7, 13.17, 34.45], [-10.36, 7.81, 32.55], [-3.48, 14.22, 32.53], [5.43, 8.07, 32.52], [-9.74, 9.13, 30.59], [-6.52, 13.16, 30.74], [-7.33, 8.86, 30.58], [-3.67, 14.14, 28.47], [-7.39, 5.9, 28.56], [-10.35, 7.81, 28.64], [5.43, 7.82, 28.49], [1.65, 2.41, 26.5], [-9.58, 8.8, 26.57], [-6.82, 13.41, 26.66], [-3.77, 7.93, 48.69], [-6.5, 9.96, 48.53], [-7.65, 5.47, 48.08], [-3.69, 11.05, 46.63], [-1.3, 11.18, 46.52], [-4.31, 6.99, 46.57], [-6.7, 6.75, 46.29], [-4.28, 9.96, 44.54], [-3.5, 7.78, 44.51], [-6.69, 10.21, 44.48], [-3.67, 11.28, 42.58], [-6.51, 6.72, 42.56], [-1.27, 11.02, 42.54], [-3.67, 7.81, 40.64], [-1.27, 7.99, 40.56], [-4.3, 10.13, 40.52], [-6.7, 9.95, 40.44], [-4.3, 13.17, 38.54], [-3.48, 11.0, 38.52], [-6.7, 7.0, 38.5], [-3.67, 8.07, 36.59], [-6.51, 9.93, 36.58], [-7.33, 5.66, 36.56], [-3.67, 11.02, 34.66], [-1.27, 11.2, 34.57], [-4.3, 6.92, 34.54], [-6.7, 6.74, 34.45], [-4.3, 9.95, 32.55], [-3.48, 7.79, 32.53], [-6.7, 10.21, 32.52], [-3.68, 11.29, 30.61], [-6.5, 6.71, 30.57], [-1.28, 11.04, 30.56], [-3.7, 7.7, 28.45], [-1.38, 8.03, 28.66], [-4.31, 9.95, 28.68], [-6.71, 9.98, 28.49], [-4.66, 12.78, 25.97], [-3.35, 10.98, 26.75], [-6.82, 7.01, 26.47], [2.29, 10.07, 48.69], [-0.44, 12.1, 48.53], [-1.59, 7.61, 48.08], [-3.69, 4.62, 46.63], [-1.3, 4.75, 46.52], [1.75, 9.13, 46.57], [-0.64, 8.89, 46.29], [-4.28, 3.53, 44.54], [2.56, 9.93, 44.51], [-0.63, 12.36, 44.48], [-3.67, 4.85, 42.58], [-0.45, 8.86, 42.56], [-1.27, 4.59, 42.54], [2.39, 9.95, 40.64], [-1.27, 1.56, 40.56], [-4.3, 3.7, 40.52], [-0.63, 12.1, 40.44], [-4.3, 6.74, 38.54], [-3.48, 4.57, 38.52], [-0.64, 9.14, 38.5], [2.4, 10.21, 36.59], [-0.45, 12.07, 36.58], [-1.27, 7.81, 36.56], [-3.67, 4.59, 34.66], [-1.27, 4.77, 34.57], [1.76, 9.06, 34.54], [-0.63, 8.88, 34.45], [-4.3, 3.52, 32.55], [2.58, 9.93, 32.53], [-0.64, 12.36, 32.52], [-3.66, 4.87, 30.62], [-0.43, 8.89, 30.61], [-1.26, 4.59, 30.57], [2.38, 9.89, 28.49], [-1.28, 1.57, 28.65], [-4.33, 3.65, 28.64], [-0.63, 12.13, 28.46], [-4.74, 6.23, 25.75], [-3.38, 4.54, 26.67], [-0.75, 9.01, 26.52]], "relaxed_positions_A": [[0.84, 4.23, 7.31], [-7.83, 8.79, 7.49], [-8.31, 10.91, 7.37], [-5.51, 14.46, 7.52], [1.52, 2.2, 7.67], [4.58, 6.48, 7.71], [2.43, 6.91, 7.56], [-3.71, 10.49, 7.88], [-1.25, 4.13, 7.86], [-9.87, 8.59, 7.92], [1.71, 5.3, 9.03], [5.21, 7.76, 9.28], [-6.92, 9.36, 9.33], [-8.12, 13.76, 9.31], [-7.76, 11.54, 9.42], [-1.7, 7.21, 9.36], [-5.58, 11.93, 9.58], [2.05, 3.07, 9.6], [-0.47, 5.35, 9.57], [-4.71, 9.81, 9.68], [-0.73, 8.48, 10.99], [4.34, 6.56, 11.11], [2.03, 6.37, 11.07], [-0.46, 2.29, 11.26], [-1.5, 4.3, 11.33], [-7.58, 8.57, 11.35], [-5.59, 14.86, 11.4], [-8.1, 10.78, 11.56], [-10.4, 10.59, 11.56], [-5.33, 8.64, 11.66], [-1.32, 7.36, 12.97], [-5.59, 11.78, 13.05], [-8.1, 14.11, 13.06], [-0.47, 5.21, 13.14], [1.71, 5.64, 13.21], [-4.35, 9.92, 13.21], [2.04, 3.44, 13.29], [0.85, 7.78, 13.37], [-11.28, 9.37, 13.38], [-7.77, 11.93, 13.45], [3.88, 8.57, 14.75], [-4.74, 13.0, 14.83], [-2.31, 6.67, 14.84], [-8.37, 10.4, 14.98], [4.55, 6.43, 15.07], [1.52, 2.14, 15.07], [-0.72, 2.46, 15.16], [2.31, 6.19, 15.3], [1.71, 8.43, 15.31], [-6.91, 12.87, 15.39], [-4.35, 9.51, 16.68], [2.18, 3.49, 16.76], [-0.85, 5.08, 16.77], [-11.13, 9.42, 16.85], [-1.71, 7.22, 16.93], [-7.77, 11.51, 16.93], [0.47, 7.65, 17.0], [5.07, 7.32, 17.08], [-6.53, 9.65, 17.09], [1.32, 5.5, 17.17], [-6.78, 12.78, 18.46], [1.32, 2.28, 18.54], [-4.02, 10.67, 18.55], [2.56, 6.57, 18.69], [-7.58, 8.57, 18.78], [-1.52, 4.29, 18.78], [-8.62, 10.58, 18.87], [-2.04, 6.47, 19.01], [-7.38, 14.86, 19.02], [0.72, 4.37, 19.1], [-7.42, 11.66, 20.41], [0.46, 7.53, 20.52], [-11.1, 9.84, 20.52], [-6.54, 9.49, 20.55], [-4.37, 9.91, 20.62], [1.73, 5.63, 20.64], [5.1, 7.75, 20.66], [-5.23, 12.05, 20.79], [-8.26, 13.68, 20.74], [-1.74, 7.65, 20.87], [0.98, 4.23, 22.21], [-7.76, 8.7, 22.27], [-8.39, 10.89, 22.26], [-5.33, 14.7, 22.43], [-10.58, 10.69, 22.52], [4.52, 6.47, 22.5], [2.31, 6.82, 22.6], [-3.78, 10.34, 22.74], [-1.31, 4.18, 22.73], [-9.95, 8.53, 22.9], [1.79, 5.2, 24.06], [5.22, 7.9, 24.07], [-6.76, 9.44, 24.04], [-8.16, 13.42, 23.7], [-7.69, 11.48, 24.34], [-1.66, 7.16, 24.32], [-5.46, 11.81, 24.38], [-9.98, 11.57, 24.7], [-0.37, 5.53, 24.3], [-4.76, 9.65, 24.53], [-2.19, 12.8, 7.31], [1.26, 8.79, 7.49], [0.78, 10.91, 7.37], [-2.48, 5.89, 7.52], [-1.51, 10.77, 7.67], [-4.52, 6.48, 7.71], [-6.67, 6.91, 7.56], [-0.67, 1.92, 7.88], [-4.28, 12.7, 7.86], [-0.77, 8.59, 7.92], [-7.39, 5.3, 9.03], [-3.88, 7.76, 9.28], [2.17, 9.36, 9.33], [-5.09, 5.18, 9.31], [1.34, 11.54, 9.42], [-4.73, 15.78, 9.36], [-2.55, 3.36, 9.58], [-0.98, 11.64, 9.6], [-3.5, 13.92, 9.57], [-1.68, 1.24, 9.68], [-9.83, 8.48, 10.99], [-4.75, 6.56, 11.11], [-7.06, 6.37, 11.07], [-3.49, 10.86, 11.26], [-4.53, 12.87, 11.33], [1.51, 8.57, 11.35], [-2.56, 6.29, 11.4], [1.0, 10.78, 11.56], [-1.31, 10.59, 11.56], [3.77, 8.64, 11.66], [-10.41, 7.36, 12.97], [-2.56, 3.21, 13.05], [-5.07, 5.54, 13.06], [-3.5, 13.78, 13.14], [-7.38, 5.64, 13.21], [-1.32, 1.35, 13.21], [-0.99, 12.01, 13.29], [-8.24, 7.78, 13.37], [-2.18, 9.37, 13.38], [-4.74, 3.35, 13.45], [-5.21, 8.57, 14.75], [-1.71, 4.43, 14.83], [-5.34, 15.24, 14.84], [0.72, 10.4, 14.98], [-4.55, 6.43, 15.07], [-1.52, 10.72, 15.07], [-3.75, 11.04, 15.16], [-6.78, 6.19, 15.3], [-7.38, 8.43, 15.31], [-3.88, 4.29, 15.39], [-1.32, 0.93, 16.68], [-0.85, 12.06, 16.76], [-3.88, 13.65, 16.77], [-2.04, 9.42, 16.85], [-4.74, 15.8, 16.93], [1.32, 11.51, 16.93], [-8.62, 7.65, 17.0], [-4.02, 7.32, 17.08], [2.56, 9.65, 17.09], [-7.77, 5.5, 17.17], [-3.75, 4.2, 18.46], [-1.71, 10.86, 18.54], [-0.99, 2.1, 18.55], [-6.53, 6.57, 18.69], [1.52, 8.57, 18.78], [-4.55, 12.86, 18.78], [0.47, 10.58, 18.87], [-5.07, 15.05, 19.01], [-4.35, 6.29, 19.02], [-2.31, 12.94, 19.1], [1.74, 11.64, 20.44], [-8.64, 7.49, 20.46], [-2.06, 9.81, 20.48], [2.56, 9.49, 20.61], [-1.3, 1.37, 20.63], [-7.41, 5.64, 20.63], [-4.05, 7.72, 20.71], [-2.14, 3.52, 20.76], [-5.22, 5.07, 20.81], [-4.75, 16.21, 20.87], [-2.29, 12.88, 22.2], [1.26, 8.7, 22.28], [0.68, 10.89, 22.27], [-2.38, 6.16, 22.43], [-1.55, 10.73, 22.54], [-4.61, 6.4, 22.46], [-6.84, 6.71, 22.57], [-0.65, 1.92, 22.72], [-4.42, 12.71, 22.7], [-0.9, 8.56, 22.87], [-1.45, 13.76, 24.13], [-3.91, 7.52, 24.5], [2.02, 9.36, 24.56], [-5.24, 5.14, 24.14], [1.19, 11.55, 24.36], [-4.88, 15.84, 24.31], [-2.81, 3.1, 23.75], [-1.02, 11.71, 24.38], [-3.71, 13.92, 24.67], [4.23, 9.81, 24.39], [2.29, 3.65, 48.62], [-0.44, 5.67, 48.46], [-1.59, 1.18, 48.01], [2.37, 6.77, 46.56], [4.76, 6.9, 46.46], [1.75, 2.71, 46.5], [-0.64, 2.46, 46.22], [1.77, 5.67, 44.47], [-9.57, 12.07, 44.44], [-0.64, 5.93, 44.41], [2.39, 7.0, 42.51], [-0.45, 2.43, 42.49], [-7.33, 15.31, 42.47], [2.39, 3.52, 40.57], [-7.34, 12.28, 40.49], [1.75, 5.85, 40.45], [-0.64, 5.67, 40.37], [1.76, 8.88, 38.47], [2.58, 6.72, 38.45], [-0.64, 2.71, 38.43], [2.39, 3.79, 36.52], [-0.45, 5.65, 36.51], [-1.27, 1.38, 36.49], [2.39, 6.74, 34.59], [4.78, 6.92, 34.5], [1.75, 2.63, 34.47], [-0.64, 2.45, 34.38], [1.76, 5.67, 32.48], [-9.54, 12.08, 32.46], [-0.64, 5.93, 32.45], [2.39, 6.99, 30.51], [-0.49, 2.41, 30.56], [-7.33, 15.31, 30.52], [2.42, 3.44, 28.52], [-7.26, 12.32, 28.63], [1.73, 5.74, 28.53], [-0.65, 5.69, 28.43], [1.55, 8.71, 26.27], [2.64, 6.66, 26.51], [-0.68, 2.7, 26.51], [-3.78, 14.36, 48.62], [-6.5, 16.39, 48.46], [-7.65, 11.9, 48.01], [-9.75, 8.91, 46.56], [-7.37, 9.04, 46.46], [-4.31, 13.42, 46.5], [-6.7, 13.18, 46.22], [-10.35, 7.82, 44.47], [-3.5, 14.22, 44.44], [5.43, 8.07, 44.41], [-9.73, 9.14, 42.51], [-6.52, 13.15, 42.49], [-7.33, 8.88, 42.47], [-3.67, 14.24, 40.57], [-7.34, 5.85, 40.49], [-10.37, 7.99, 40.45], [5.42, 7.81, 40.37], [-10.36, 11.03, 38.47], [-9.54, 8.86, 38.45], [-6.7, 13.43, 38.43], [-3.67, 14.5, 36.52], [-6.52, 16.36, 36.51], [-7.33, 12.1, 36.49], [-9.73, 8.88, 34.59], [-7.34, 9.06, 34.5], [-4.31, 13.35, 34.47], [-6.7, 13.17, 34.38], [-10.36, 7.81, 32.48], [-3.48, 14.22, 32.46], [5.42, 8.07, 32.45], [-9.74, 9.13, 30.52], [-6.52, 13.15, 30.67], [-7.34, 8.85, 30.52], [-3.68, 14.14, 28.38], [-7.39, 5.9, 28.48], [-10.35, 7.81, 28.56], [5.43, 7.81, 28.42], [1.65, 2.41, 26.4], [-9.6, 8.8, 26.48], [-6.83, 13.39, 26.57], [-3.78, 7.93, 48.62], [-6.5, 9.96, 48.46], [-7.65, 5.47, 48.01], [-3.69, 11.06, 46.56], [-1.3, 11.19, 46.46], [-4.31, 6.99, 46.5], [-6.7, 6.75, 46.22], [-4.29, 9.96, 44.47], [-3.5, 7.79, 44.44], [-6.7, 10.22, 44.41], [-3.67, 11.29, 42.51], [-6.52, 6.72, 42.49], [-1.27, 11.03, 42.47], [-3.67, 7.81, 40.57], [-1.28, 7.99, 40.49], [-4.31, 10.13, 40.45], [-6.7, 9.96, 40.37], [-4.3, 13.17, 38.47], [-3.48, 11.01, 38.45], [-6.7, 7.0, 38.43], [-3.67, 8.07, 36.52], [-6.52, 9.93, 36.51], [-7.33, 5.67, 36.49], [-3.67, 11.03, 34.59], [-1.28, 11.21, 34.5], [-4.31, 6.92, 34.47], [-6.7, 6.74, 34.38], [-4.3, 9.95, 32.48], [-3.48, 7.79, 32.46], [-6.7, 10.22, 32.45], [-3.68, 11.3, 30.54], [-6.5, 6.7, 30.5], [-1.28, 11.03, 30.51], [-3.7, 7.7, 28.39], [-1.38, 8.03, 28.57], [-4.31, 9.95, 28.61], [-6.71, 9.98, 28.43], [-4.65, 12.8, 25.89], [-3.36, 10.98, 26.66], [-6.83, 6.99, 26.38], [2.29, 10.08, 48.62], [-0.44, 12.1, 48.46], [-1.59, 7.61, 48.01], [-3.69, 4.63, 46.56], [-1.3, 4.76, 46.46], [1.75, 9.14, 46.5], [-0.64, 8.89, 46.22], [-4.29, 3.53, 44.47], [2.56, 9.93, 44.44], [-0.64, 12.36, 44.41], [-3.67, 4.86, 42.51], [-0.45, 8.86, 42.49], [-1.27, 4.6, 42.47], [2.39, 9.95, 40.57], [-1.28, 1.56, 40.49], [-4.31, 3.71, 40.45], [-0.64, 12.1, 40.37], [-4.3, 6.74, 38.47], [-3.48, 4.58, 38.45], [-0.64, 9.14, 38.43], [2.39, 10.22, 36.52], [-0.45, 12.08, 36.51], [-1.27, 7.81, 36.49], [-3.67, 4.6, 34.59], [-1.28, 4.78, 34.5], [1.75, 9.06, 34.47], [-0.64, 8.88, 34.38], [-4.3, 3.52, 32.48], [2.58, 9.93, 32.46], [-0.64, 12.36, 32.45], [-3.67, 4.86, 30.55], [-0.41, 8.89, 30.52], [-1.27, 4.59, 30.51], [2.37, 9.89, 28.37], [-1.29, 1.56, 28.55], [-4.33, 3.65, 28.56], [-0.64, 12.13, 28.4], [-4.74, 6.23, 25.66], [-3.39, 4.54, 26.57], [-0.76, 9.0, 26.41]], "largest_force_eV_per_A": 0.072}, "run_times": ["structure search with the learned potential PET-MAD and D3 (360 atoms): 1,040 s on 16 vCPUs (AMD EPYC).", "r²SCAN+rVV10 potentials and edges of a bulk crystal in our DFT code, 2 runs (10 to 40 atoms): 13 to 39 s each on 16 vCPUs (AMD EPYC, Intel Xeon).", "HSE06 band edges of a bulk crystal in our DFT code (40 atoms): 229 s on 60 vCPUs (Intel Xeon).", "HSE06 band edges of a bulk crystal in our DFT code (10 atoms): 19 s on 16 vCPUs (AMD EPYC).", "r²SCAN+rVV10 relaxation of a slab in our DFT code, 2 runs (360 atoms): 4,104 to 4,308 s each on 60 vCPUs (Intel Xeon).", "r²SCAN+rVV10 single point of a slab in our DFT code, 2 runs (360 atoms): 1,120 to 1,309 s each on 60 vCPUs (Intel Xeon).", "r²SCAN+rVV10 relaxation of a slab in our DFT code, 3 runs (160 to 200 atoms): 220 to 682 s each on 16 vCPUs (AMD EPYC, Intel Xeon).", "r²SCAN+rVV10 single point of a slab in our DFT code, 3 runs (160 to 200 atoms): 106 to 210 s each on 16 vCPUs (AMD EPYC, Intel Xeon)."]}